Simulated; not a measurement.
{"series": "Wet etching by water, helped by H₃PO₄, with 3 further water molecules: Si–F, with OH or OSiH₃ on the centre", "what_changes": "the number of OSiH₃ groups on the centre", "about": "These values are gathered from the members' own records, and the series may have further members that aren't given here. A pair of members is compared in the methods that have both. The methods disagree on it if two put it in opposite orders, each by more than any stated margin, and it's otherwise too close to tell if one is within that margin. Signs are counted likewise. A percentage is null where the mean size is within the margin. Agreement between methods doesn't show that they're right.", "quantities": [{"quantity": "the free-energy barrier at 25 °C, in kJ/mol, as the largest rise from the separate reactants, their complex or an intermediate", "methods_and_checks": ["Each cluster is a free molecule, whose name gives the bond that breaks after a dash, or as atoms 1 and 2 of its SMILES, and one step's rate isn't a film's etch rate. The functionals' values are def2-TZVPD single points by PySCF 2.15.1, in SMD water unless another continuum is named, on B3LYP-D4's structures, which a learned potential proposed, and with B3LYP-D4's vibrations. Any CCSD(T) is Psi4 1.11's DLPNO, with MP2's correction to the basis limit and ωB97M-V's solvation. The separate reactants are the cluster alone, and the etchant with its waters, each at 1 mol/L but for water, which is pure. Every method's barrier is along the path whose top is the lowest found by ωB97M-V, though it may start from a minimum beside that path, and every method's highest free energy is on that same path, which needn't be the lowest by the other methods. These calculations missed their check against measurements. ωB97M-V's barriers are 13 kJ/mol (17%) off on average for molecules in water, and order 49 of 53 clearly different pairs rightly, but its differences are about as far off as the measured ones are large. Against films' etch rates it's 27 kJ/mol (30%) off for Si, Ge and their compounds, and 44 (54%) too low for metals' oxides. It orders only 24 of 35 clear pairs of films rightly, and wrongly makes nitride faster than silica in dilute HF, and Ge slower than Si in H₂O₂.", "Water's own path also runs in such a bath, so a barrier above water's doesn't mean that this etchant slows the step."], "members": [{"member": "Si(OH)₃–F", "note": "Associative.", "ωB97M-V": 76.3, "PBE0-D3(BJ)": 71.9, "r²SCAN-D4": 65.6, "LC-ωPBE-D3(BJ)": 74.0, "ωB97M-V in C-PCM": 79.7}, {"member": "Si(OSiH₃)₃–F", "note": "Associative.", "ωB97M-V": 71.5, "PBE0-D3(BJ)": 71.7, "r²SCAN-D4": 62.8, "LC-ωPBE-D3(BJ)": 67.7, "ωB97M-V in C-PCM": 81.8}], "agreement": {"margin": 4.0, "all methods": {"on_each_member's_sign": {"agree": 2, "disagree": 0}, "on_each_pair's_order": {"agree": 0, "disagree": 0, "too_close_to_tell": 1}}, "PBE0-D3(BJ) against ωB97M-V": {"on_each_member's_sign": {"agree": 2, "disagree": 0}, "on_each_pair's_order": {"agree": 0, "disagree": 0, "too_close_to_tell": 1}, "mean_difference": -2.1, "mean_absolute_difference_as_percent_of_the_mean_size": 3.1, "mean_absolute_difference_in_changes_between_members_as_percent_of_their_mean_size": 95.8}, "r²SCAN-D4 against ωB97M-V": {"on_each_member's_sign": {"agree": 2, "disagree": 0}, "on_each_pair's_order": {"agree": 0, "disagree": 0, "too_close_to_tell": 1}, "mean_difference": -9.7, "mean_absolute_difference_as_percent_of_the_mean_size": 13.1, "mean_absolute_difference_in_changes_between_members_as_percent_of_their_mean_size": 41.7}, "LC-ωPBE-D3(BJ) against ωB97M-V": {"on_each_member's_sign": {"agree": 2, "disagree": 0}, "on_each_pair's_order": {"agree": 1, "disagree": 0}, "mean_difference": -3.05, "mean_absolute_difference_as_percent_of_the_mean_size": 4.1, "mean_absolute_difference_in_changes_between_members_as_percent_of_their_mean_size": 31.3}, "ωB97M-V in C-PCM against ωB97M-V": {"on_each_member's_sign": {"agree": 2, "disagree": 0}, "on_each_pair's_order": {"agree": 0, "disagree": 0, "too_close_to_tell": 1}, "mean_difference": 6.85, "mean_absolute_difference_as_percent_of_the_mean_size": 9.3, "mean_absolute_difference_in_changes_between_members_as_percent_of_their_mean_size": 143.7}}}, {"quantity": "the path's highest free energy above the separate reactants at 25 °C, in kJ/mol", "methods_and_checks": ["Each cluster is a free molecule, whose name gives the bond that breaks after a dash, or as atoms 1 and 2 of its SMILES, and one step's rate isn't a film's etch rate. The functionals' values are def2-TZVPD single points by PySCF 2.15.1, in SMD water unless another continuum is named, on B3LYP-D4's structures, which a learned potential proposed, and with B3LYP-D4's vibrations. Any CCSD(T) is Psi4 1.11's DLPNO, with MP2's correction to the basis limit and ωB97M-V's solvation. The separate reactants are the cluster alone, and the etchant with its waters, each at 1 mol/L but for water, which is pure. Every method's barrier is along the path whose top is the lowest found by ωB97M-V, though it may start from a minimum beside that path, and every method's highest free energy is on that same path, which needn't be the lowest by the other methods. These calculations missed their check against measurements. ωB97M-V's barriers are 13 kJ/mol (17%) off on average for molecules in water, and order 49 of 53 clearly different pairs rightly, but its differences are about as far off as the measured ones are large. Against films' etch rates it's 27 kJ/mol (30%) off for Si, Ge and their compounds, and 44 (54%) too low for metals' oxides. It orders only 24 of 35 clear pairs of films rightly, and wrongly makes nitride faster than silica in dilute HF, and Ge slower than Si in H₂O₂.", "Water's own path also runs in such a bath, so a barrier above water's doesn't mean that this etchant slows the step."], "members": [{"member": "Si(OH)₃–F", "ωB97M-V": 76.3, "PBE0-D3(BJ)": 71.9, "r²SCAN-D4": 65.6, "LC-ωPBE-D3(BJ)": 74.0, "ωB97M-V in C-PCM": 79.7}, {"member": "Si(OSiH₃)₃–F", "ωB97M-V": 71.5, "PBE0-D3(BJ)": 71.7, "r²SCAN-D4": 62.8, "LC-ωPBE-D3(BJ)": 67.7, "ωB97M-V in C-PCM": 81.8}], "agreement": {"margin": 4.0, "all methods": {"on_each_member's_sign": {"agree": 2, "disagree": 0}, "on_each_pair's_order": {"agree": 0, "disagree": 0, "too_close_to_tell": 1}}, "PBE0-D3(BJ) against ωB97M-V": {"on_each_member's_sign": {"agree": 2, "disagree": 0}, "on_each_pair's_order": {"agree": 0, "disagree": 0, "too_close_to_tell": 1}, "mean_difference": -2.1, "mean_absolute_difference_as_percent_of_the_mean_size": 3.1, "mean_absolute_difference_in_changes_between_members_as_percent_of_their_mean_size": 95.8}, "r²SCAN-D4 against ωB97M-V": {"on_each_member's_sign": {"agree": 2, "disagree": 0}, "on_each_pair's_order": {"agree": 0, "disagree": 0, "too_close_to_tell": 1}, "mean_difference": -9.7, "mean_absolute_difference_as_percent_of_the_mean_size": 13.1, "mean_absolute_difference_in_changes_between_members_as_percent_of_their_mean_size": 41.7}, "LC-ωPBE-D3(BJ) against ωB97M-V": {"on_each_member's_sign": {"agree": 2, "disagree": 0}, "on_each_pair's_order": {"agree": 1, "disagree": 0}, "mean_difference": -3.05, "mean_absolute_difference_as_percent_of_the_mean_size": 4.1, "mean_absolute_difference_in_changes_between_members_as_percent_of_their_mean_size": 31.3}, "ωB97M-V in C-PCM against ωB97M-V": {"on_each_member's_sign": {"agree": 2, "disagree": 0}, "on_each_pair's_order": {"agree": 0, "disagree": 0, "too_close_to_tell": 1}, "mean_difference": 6.85, "mean_absolute_difference_as_percent_of_the_mean_size": 9.3, "mean_absolute_difference_in_changes_between_members_as_percent_of_their_mean_size": 143.7}}}]}